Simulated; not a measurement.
{"formula": "SrSn4(PO4)6", "space_group": "R-3", "property": "dielectric response", "method": {"name": "r²SCAN perturbation theory, at 0 K", "program": "dft", "known_error": "In our tests against measurements, in r²SCAN, electronic permittivities of main-group and closed-shell compounds were typically 4% too high (65 crystals), and static ones under 20 were 4% off (85, mostly measured at room temperature)."}, "notes": ["The indices and the reflectance, at normal incidence, hold well below the gap and above the vibrations, and the polarisability is by Clausius and Mossotti's relation. A single permittivity is a mean over directions, and the single index and the reflectance follow from the mean electronic permittivity. The principal indices are listed lowest first, and the birefringence is their spread.", "Tensors have x along a and y in the plane of a and b, and a Born tensor is that of the atom at its site's listed position, with a row for each direction of the field. An element's sites are numbered in the structure's order.", "The listed frequencies are harmonic, at Γ and transverse, with each degenerate set given once. Stability away from Γ wasn't calculated.", "The values leave out spin–orbit coupling.", "The remaining notes are on the crystal's structure and ground state.", "The gap in r²SCAN is typically 20 to 30% too narrow, by our tests."], "values": {"static_permittivity": 7.74, "electronic_permittivity": 2.75, "ionic_permittivity": 4.99, "refractive_index": 1.66, "principal_refractive_indices": [1.653, 1.653, 1.666], "birefringence": 0.013, "reflectance_below_the_gap": 0.061, "electronic_polarisability_Å3_per_formula_unit": 41.1, "static_permittivity_tensor": [[8.19, 0, 0], [0, 8.19, 0], [0, 0, 6.82]], "electronic_permittivity_tensor": [[2.73, 0, 0], [0, 2.73, 0], [0, 0, 2.78]], "born_charges_e": [{"site": "Sr", "mean": 2.57, "tensor": [[2.38, -0.07, 0], [0.07, 2.38, 0], [0, 0, 2.94]]}, {"site": "Sn1", "mean": 4.43, "tensor": [[4.2, -0.2, 0], [0.2, 4.2, 0], [0, 0, 4.89]]}, {"site": "Sn2", "mean": 4.36, "tensor": [[4.46, -0.4, 0], [0.4, 4.46, 0], [0, 0, 4.15]]}, {"site": "P", "mean": 3.75, "tensor": [[3.68, 0.4, 0.37], [-0.54, 3.84, -0.16], [0.36, 0.4, 3.73]]}, {"site": "O1", "mean": -1.77, "tensor": [[-1.17, 0.31, -0.52], [0.4, -1.77, 0.98], [-0.47, 0.74, -2.37]]}, {"site": "O2", "mean": -1.86, "tensor": [[-1.96, 0.92, -0.21], [0.96, -2.01, 0.34], [-0.34, 0.42, -1.6]]}, {"site": "O3", "mean": -1.74, "tensor": [[-1.52, 0.61, 0.32], [0.82, -2.38, -0.65], [0.49, -0.74, -1.33]]}, {"site": "O4", "mean": -1.73, "tensor": [[-1.55, 0.28, 0.51], [0.47, -1.72, -0.61], [0.58, -0.51, -1.93]]}], "infrared_active_frequencies_cm-1": [50, 108, 116, 156, 168, 177, 183, 216, 224, 225, 259, 276, 296, 306, 349, 376, 391, 426, 440, 459, 542, 561, 576, 581, 619, 647, 973, 1009, 1031, 1047, 1090, 1102, 1196, 1202], "permittivity_that_each_adds": [1.23, 0.05, 0.01, 0.1, 0.27, 0.15, 0.52, 0.07, 0.24, 0.61, 0.06, 0.01, 0.01, 0.08, 0.4, 0.26, 0.02, 0.02, 0.02, 0.01, 0.06, 0.0, 0.01, 0.03, 0.05, 0.03, 0.19, 0.01, 0.06, 0.09, 0.24, 0.02, 0.02, 0.03], "other_optical_frequencies_cm-1": [84, 111, 125, 138, 158, 167, 181, 198, 216, 229, 248, 288, 299, 321, 368, 378, 410, 427, 449, 455, 541, 561, 589, 596, 633, 664, 975, 1011, 1026, 1050, 1084, 1103, 1116, 1220], "highest_polar_longitudinal_frequency_cm-1": 1259}, "structure": {"cell": {"a": 8.338, "c": 23.307}, "sites": [["Sr", "3a", 0, 0, 0], ["Sn", "6c", 0, 0, 0.1481], ["Sn", "6c", 0, 0, 0.3493], ["P", "18f", 0.0011, 0.2901, 0.7488], ["O", "18f", 0.009, 0.8023, 0.194], ["O", "18f", 0.0349, 0.2001, 0.0889], ["O", "18f", 0.0846, 0.2255, 0.3994], ["O", "18f", 0.0895, 0.2326, 0.7007]], "relaxed_in": "r²SCAN", "starting_structure": "a guess, made by putting other elements into another crystal's structure, and relaxing or resizing it with learned potentials"}, "ground_state": {"method": "r²SCAN", "program": "dft", "energy_above_hull_meV_per_atom": 0, "magnetic_order": "none"}, "notes_on_the_results": {"notes": ["Of the 4.99 that the ions add to the mean permittivity, 1.23 comes from the vibration at 50 cm⁻¹ (kinetic energy 73% Sr and 18% O), 0.61 from that at 225 cm⁻¹ (60% O and 30% Sn) and 0.52 from that at 183 cm⁻¹ (81% O and 13% Sn). The polar vibrations' mean frequency, weighted by what each adds and taken over inverse squares, is 95 cm⁻¹.", "The lowest optical vibration's kinetic energy is 73% Sr and 18% O, and the highest one's 64% O and 36% P.", "The structure's symmetry forbids piezoelectricity."]}, "run_times": {"this_property": ["r²SCAN DFPT Γ-point phonons, permittivity and Born charges with their ground state (35 atoms, 25 k-points, further k-points of its own for the field's response): 1.9 min on 16 vCPUs (Intel Xeon)."]}}